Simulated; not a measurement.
{"formula": "Lu3BiO3", "space_group": "C2/m", "property": "Seebeck coefficient against doping and temperature", "of": {"carriers": "holes"}, "method": {"name": "Boltzmann equation at a constant relaxation time, on HSE06's bands with spin–orbit coupling, as our own script fitted them to its levels and r²SCAN's", "program": "The DFT code and BoltzTraP2 26.3.1", "known_error": "In our tests on 16 doped crystals with gaps under 1 eV in r²SCAN, it missed 66 measured coefficients by 20 μV/K in the median, and nine in ten by under 70. Our checks add no k-points between the lines that a note describes, so a value can occasionally be off by several times what they show, above all where many bands cross near an edge, as in a supercell."}, "notes": ["The undoped values hang on the gap, and the coefficient above all on the assumption that electrons and holes have the same relaxation time. At 300 K they hold only for a perfect crystal, since a real one's defects can outnumber so few carriers.", "Each mass is that of one parabolic band with as many holes and the same conductivity or Seebeck coefficient. Those are of the holes alone, and count the undoped crystal's own among them.", "While one sign of carrier conducts, the coefficient depends on how the relaxation time changes with energy, and not on its length. The second set of values has scattering in proportion to the density of states, which in doped crystals missed measurements by more, nearly always falling short, and sometimes had the wrong sign.", "The highest power factor is sought among the dopings of 10¹⁷ to 10²¹ per cm³ that give the coefficient the carriers' own sign, and leave the Fermi level within 0.5 eV of the gap.", "Doping only moves the Fermi level in the static crystal's bands, which is crude at 10²¹ per cm³. Phonon drag and polarons are left out, and whether the crystal can be so doped or so heated isn't calculated."], "caution": "Some of these results are doubtful; see the notes after them.", "structure": {"cell": {"a": 12.823, "b": 3.799, "c": 11.508, "beta": 118.26}, "sites": [["Lu", "4i", 0.1221, 0, 0.4412], ["Lu", "4i", 0.129, 0, 0.9038], ["Lu", "4i", 0.3454, 0, 0.7956], ["Bi", "4i", 0.3824, 0, 0.3198], ["O", "4i", 0.0618, 0, 0.1873], ["O", "4i", 0.3109, 0, 0.5927], ["O", "4i", 0.3372, 0, 0.9855]], "relaxed_in": "r²SCAN", "starting_structure": "a guess, made by putting other elements into another crystal's structure, and relaxing or resizing it with learned potentials"}, "values": {"net_doping_per_cm3": [1e+18, 1e+19, 1e+20, 1e+21], "seebeck_coefficient_microvolt_per_K": {"300 K": [507, 311, 134, 25], "600 K": [439, 385, 201, 48], "900 K": [317, 322, 236, 66]}, "seebeck_coefficient_with_scattering_by_density_of_states_microvolt_per_K": {"300 K": [459, 264, 101, 16], "600 K": [452, 353, 174, 41], "900 K": [338, 326, 216, 67]}, "seebeck_coefficient_by_axis_microvolt_per_K": {"best conducting": {"300 K": [509, 313, 136, 26], "600 K": [463, 388, 203, 48], "900 K": [338, 336, 239, 67]}, "second": {"300 K": [475, 279, 105, null], "600 K": [31, 304, 166, null], "900 K": [-56, 27, 179, null]}, "third": {"300 K": [null, null, null, null], "600 K": [null, null, null, null], "900 K": [null, null, null, null]}}, "conductivity_over_relaxation_time_1e18_per_ohm_m_s": {"300 K": [0.11, 1.1, 11, 91], "600 K": [0.31, 1.1, 10, 90], "900 K": [1.9, 2.4, 10, 88]}, "conductivity_over_relaxation_time_by_axis_1e18_per_ohm_m_s": {"best conducting": {"300 K": [0.3, 3.0, 30, 270], "600 K": [0.88, 3.1, 29, 260], "900 K": [5.5, 6.9, 29, 260]}, "second": {"300 K": [0.014, 0.13, 1.1, null], "600 K": [0.046, 0.11, 0.88, null], "900 K": [0.27, 0.28, 0.77, null]}, "third": {"300 K": [null, null, null, null], "600 K": [null, null, null, null], "900 K": [null, null, null, null]}}, "undoped_seebeck_coefficient_microvolt_per_K": {"300 K": 754, "600 K": 426, "900 K": 316}, "undoped_seebeck_coefficient_with_scattering_by_density_of_states_microvolt_per_K": {"300 K": 850, "600 K": 463, "900 K": 340}, "undoped_seebeck_coefficient_by_axis_microvolt_per_K": {"best conducting": {"300 K": 835, "600 K": 461, "900 K": 338}, "second": {"300 K": -100, "600 K": -70, "900 K": -65}, "third": {"300 K": null, "600 K": null, "900 K": null}}, "undoped_conductivity_over_relaxation_time_1e18_per_ohm_m_s": {"300 K": 0.001, "600 K": 0.26, "900 K": 1.9}, "undoped_conductivity_over_relaxation_time_by_axis_1e18_per_ohm_m_s": {"best conducting": {"300 K": 0.0027, "600 K": 0.72, "900 K": 5.3}, "second": {"300 K": 0.00024, "600 K": 0.045, "900 K": 0.27}, "third": {"300 K": null, "600 K": null, "900 K": null}}, "undoped_carriers_of_each_sign_per_cm3": {"300 K": 8600000000000000.0, "600 K": 2.3e+18, "900 K": 1.8e+19}, "fermi_level_below_the_valence_band_top_eV": {"300 K": [-0.09, -0.02, 0.06, 0.35], "600 K": [-0.17, -0.11, 0.03, 0.34], "900 K": [-0.16, -0.14, -0.01, 0.34]}, "conductivity_mass_in_electron_masses": {"300 K": [0.26, 0.27, 0.27, 0.31], "600 K": [0.27, 0.27, 0.28, 0.31], "900 K": [0.28, 0.28, 0.29, 0.32]}, "seebeck_mass_in_electron_masses": {"300 K": [1.1, 1.1, 1.1, 0.84], "600 K": [1.1, 1.1, 1.0, 0.8], "900 K": [0.99, 0.99, 0.97, 0.76]}, "highest_power_factor_over_relaxation_time_1e10_W_per_m_K2_s": {"300 K": 19, "600 K": 44, "900 K": 66}, "doping_at_that_power_factor_per_cm3": {"300 K": 1e+20, "600 K": 2e+20, "900 K": 3e+20}, "seebeck_coefficient_at_that_power_factor_microvolt_per_K": {"300 K": 137, "600 K": 159, "900 K": 162}, "gap_of_these_bands_eV": 0.48}, "ground_state": {"method": "r²SCAN", "program": "dft", "energy_above_hull_meV_per_atom": 45, "magnetic_order": "none"}, "notes_on_the_results": {"notes": ["The bands are r²SCAN's, corrected by a fit to HSE06's own levels at 41 k-points. Near the edges the fit misses a point that is left out of it by about 4 meV, on average.", "The bands have a gap of 0.48 eV, against a gap of 0.27 eV in r²SCAN with spin–orbit coupling. HSE06 was made self-consistent on a thin k-mesh, which can widen a narrow gap by about 0.05 eV.", "Within 0.3 eV of their top, the valence bands have maxima at the zone-boundary point k = (0, 0, 0.5) (one valley) and at Γ (one valley, 0.17 eV lower). Here k is in the reciprocal axes of the conventional cell. Valleys with a barrier of under 15 meV between them count as one. Where two bands cross, the interpolation can make the crossing look like a valley.", "The sums count the calculated bands' states within 1.2 eV of the band edges, with BoltzTraP2's limit on the Fermi function's argument (fd._FD_XMAX) set to 60. For the second set, our script finds the mean squared velocity at each energy in bins of 0.005 meV, on up to eight randomly shifted k-meshes.", "BoltzTraP2 interpolated the bands from 1,864 k-points that symmetry leaves distinct, and misses further points near the edges by about 1 meV. The crystal's lattice planes lie up to 10.1 Å apart, so each k-point near a band edge was put on a line of 16 across the zone, at right angles to those planes. As a check, the sums were repeated with lines of half as many, and with a Fourier series that is smoother from one line to the next, each time with other random shifts. That changes the given tables of Seebeck coefficients and conductivities by 1% or less, with a coefficient's size taken as at least 86 μV/K and at most 500. The values along an axis are null wherever it conducts under 2% as well as the best, since the fit's errors of a few meV can exceed the bands' own dispersion along it.", "The undoped crystal's own electrons and holes change the coefficient by 10 μV/K or more up to 10¹⁸ per cm³ at 600 K and up to 10¹⁹ at 900 K, and the second set's often at heavier doping and lower temperature too. Those values hang on the gap, and on giving electrons and holes the same relaxation time.", "The values without an axis are for grains of all orientations side by side. In so low a symmetry the axes are the conductivity's principal ones, which are found anew at each doping and temperature. It can conduct under 5% as well along the second and along the third as it does at best, so the coefficient there is of little use, and a few carriers of the other sign can set it.", "The remaining notes are on the crystal's structure and ground state.", "In r²SCAN, a gap as narrow as this crystal's is often half the real one, or less."]}, "run_times": {"this_property": ["r²SCAN+SOC single point with band energies, 16 runs (14 atoms, 108 k-points): from 28 s (bands at 11 k-points) to 61 s (bands at 63 k-points) on 16 vCPUs, summing to 12 min.", "Gaussian-process model of a hybrid's correction to the bands, 3 runs: 1 to 2 s each on 4 vCPUs (Intel Xeon), summing to 5 s.", "HSE06+SOC single point with band energies, 5 runs (14 atoms, 24 k-points, bands at 6 k-points, light settings): 73 s to 2.9 min each on 32 vCPUs, summing to 8.0 min.", "r²SCAN+SOC single point with band energies, 17 runs (14 atoms, 108 k-points): from 46 s (bands at 68 k-points) to 3.2 min (bands at 69 k-points) on 16 vCPUs (Intel Xeon), summing to 30 min.", "BoltzTraP2, band interpolation and Boltzmann transport (14 atoms, 6 bands, 1,864 irreducible k-points): 2.5 min on 16 vCPUs (AMD EPYC).", "BoltzTraP2, band interpolation and Boltzmann transport, 2 runs (14 atoms, 6 bands): 46 s (1,864 irreducible k-points) and 57 s (1,190 irreducible k-points) on 4 vCPUs (AMD EPYC).", "BoltzTraP2, band interpolation and search for valleys (14 atoms, 6 bands, 708 irreducible k-points): 31 s on 4 vCPUs (AMD EPYC).", "Together these used 16 vCPU-hours."]}}